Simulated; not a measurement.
{"formula": "Y4Ru3Ag", "space_group": "P4/mmm", "property": "Bader charges", "method": {"name": "r²SCAN, with Bader's analysis of the density", "program": "our DFT code", "known_error": "In our tests on over 100 crystals, our DFT code's and VASP's mean charges of an element differed by 0.01 e in the median, and by about 0.3 e at most, in perchlorates, where our DFT code's match a calculation with all the electrons."}, "notes": ["Sites are numbered by element in the order of the structure's list, and are given only where an element's atoms differ by 0.05 e or more.", "A Bader charge is not an oxidation state: in a salt it's usually smaller, and in an alloy it also counts how the atoms share the space.", "Our own script averages the atoms' charges, and gives any maximum of the density on a bond between two like atoms of a non-metal or metalloid to those atoms.", "Electrons between the atoms, as in an electride, count as an atom's unless the density has a maximum there."], "structure": {"cell": {"a": 3.42, "c": 14.106}, "sites": [["Y", "2g", 0, 0, 0.1189], ["Y", "2g", 0, 0, 0.3553], ["Ru", "1c", 0.5, 0.5, 0], ["Ru", "2h", 0.5, 0.5, 0.2439], ["Ag", "1d", 0.5, 0.5, 0.5]], "relaxed_in": "r²SCAN", "starting_structure": "a guess, made by putting other elements into another crystal's structure, and relaxing or resizing it with learned potentials"}, "values": {"mean_charges_e": {"Y": 1.51, "Ru": -1.65, "Ag": -1.11}, "charges_of_unlike_sites_e": {"Ru1": -1.57, "Ru2": -1.69}, "mean_basin_volumes_Å3": {"Y": 15.1, "Ru": 25.7, "Ag": 27.7}}, "ground_state": {"method": "r²SCAN", "program": "our DFT code", "energy_above_hull_meV_per_atom": 9, "magnetic_order": "none"}, "run_times": {"this_property": ["Our DFT code, r²SCAN single point with Bader charges (8 atoms, 600 k-points): 23 s on 4 vCPUs (AMD EPYC)."]}}